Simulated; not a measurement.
{"subject": "Diffusion of Ta along the (10-13)[1-210] symmetric tilt boundary of Ru (hcp)", "series": ["Solutes and the host's own atoms diffusing along the (10-13)[1-210] symmetric tilt boundary of Ru (hcp), in which the moving element changes", "Diffusion of Ta along grain boundaries of Ru (hcp), in which the boundary changes", "Diffusion of Ta along the (10-13)[1-210] symmetric tilt boundary of metals, in which the host changes"], "method": "Plane-wave PAW r²SCAN, at a cutoff of 450 eV, with no spin–orbit coupling, zero-point energy, tunnelling or entropy. The periodic cell has 132 sites and one defect, 8.1 Å from its images. Its size is fixed, as are the atoms at its second boundary, 13.5 Å away. The perfect crystal's cell has 96 sites, and meshes that are about as dense. A learned potential proposed the defect's forms and the hops between them, some of several atoms at once, within about 4.5 Å of the boundary. An optimiser of ours then relaxed on r²SCAN's forces the forms that might be lowest, and the forms and saddles of the lowest routes, aiming at 0.03 eV/Å, on 6 k-points and with a Gaussian smearing of 0.25 eV. Those runs had no spin. It passed by those of the host's hops that the potential, corrected by the case's DFT results, put about 0.3 eV or more under their route's top. Hops in which atoms pass from site to site in a ring round the cell were left out. Each relaxed hop was traced from end to end, in steps that move no atom by more than about 1 Å, so a short one may have no points but its ends and its top. No frequencies were calculated. Each energy is a single point on 30 k-points, with a search for lower electronic states, extrapolated from a smearing of 0.15 eV. There the program solves a few k-points and interpolates to the rest, and the search's trials take a coarser mesh. The other methods are such single points on r²SCAN's deciding structures, on 30 k-points, scaled to their own volume of Ru: PBEsol (360 eV, lengths × 0.9954) and RPBE (360 eV, lengths × 1.0116). Lengths, charges and moments are r²SCAN's. A route is a chain of hops that carries Ta on without end, at least partly along the named direction, and its migration barrier is its highest point over that defect's lowest form. A guest and its vacancy or extra atom travel together, within about half the cell's width, so routes on which they part are left out. Each activation energy counts from the lowest state in its own cell, so where the boundary binds the mover it can have a higher one than the crystal and still carry more. An activation energy adds the cost of forming that defect from the lowest state of Ta in the same cell, with the host's atoms taken from or given to the perfect crystal.", "known_errors": "In random cases without a gap, a second search, twice as hard and on another potential, changed the easiest direction's value by 0.03 eV on average (2% of the mean value), and by over 0.1 eV in 4 of 32, and the other direction's by 0.02 eV on average (1% of the mean value), and by over 0.1 eV in 3 of 32. In tests, mostly of metals' grain boundaries, a new search in a cell of about twice the area changed the easiest direction's value by 0.15 eV on average (8% of the mean value), and by over 0.1 eV in 7 of 12, and the other direction's by 0.13 eV on average (6% of the mean value), and by over 0.1 eV in 3 of 11. One ordered boundary or interface at 0 K isn't a real one, which is more disordered and has many routes.", "lab_check": "This sort missed its lab check, of activation energies in metals. Differences between guests in one metal were off by 0.41 eV, or 148% of their measured size. Differences between metals' self-diffusion were off by 0.50 eV, or 54% of their measured size. Most guests' measurements are of the triple product, which includes segregation, and were compared with the route's top over the guest in the perfect crystal. The median of three of our higher-energy boundaries stood for a polycrystal. Each was taken in its easiest direction, though a real polycrystal needs the harder ones too.", "clean_boundary": {"method": "r²SCAN", "crystal": "hcp", "disorientation_deg": 62.47, "energy_J_m2": 0.772, "excess_volume_A": 0.11, "work_of_separation_J_m2": 5.85, "roomiest_hole_radius_A": 2.06, "roomiest_hole_radius_in_the_bulk_A": 1.89, "repeat_in_coincidence_cells": 1, "found_by": "A search of 1,768 trials on interatomic potentials, ranked by the learned PET-MAD, varied the grains' slide, the boundary's number of atoms and its repeat, at the crystal's composition. r²SCAN relaxed the lowest candidates, and this is the lowest of those that ended soundly, or the simplest that ties with it."}, "in_the_perfect_crystal": [{"defect": "Ta on a site", "searched": {"PET-MAD": {"starts": 5, "forms": 1}, "r²SCAN": {"forms": 1}}, "forms": [{"form": "A", "Ta": {"neighbours_A": {"Ru": [2.68, 2.68, 2.68, 2.68, 2.68, 2.68, 2.74, 2.74, 2.74, 2.74, 2.74, 2.74]}, "next_atom_beyond_those_A": 3.78, "Voronoi_volume_A3": 14.0, "from_the_nearest_Ru_site_A": 0.0, "Bader_charge_e": 1.4}, "over_the_lowest_form_eV": {"r²SCAN": 0.0}}], "lowest_form_over_the_lowest_state_of_Ta_here_eV": {"r²SCAN": 0.0, "PBEsol": 0.0, "RPBE": 0.0}}, {"defect": "Ta in place of Ru, with one Ru vacancy", "searched": {"PET-MAD": {"starts": 40, "forms": 14, "paths": 50}, "r²SCAN": {"forms": 7, "paths": 3, "further_tops_looked_at": 2}}, "forms": [{"form": "A", "Ta": {"neighbours_A": {"Ru": [2.63, 2.63, 2.66, 2.66, 2.73, 2.74, 2.74, 2.75, 2.75, 2.79, 2.79]}, "next_atom_beyond_those_A": 3.68, "Voronoi_volume_A3": 15.4, "from_the_nearest_Ru_site_A": 0.13, "Bader_charge_e": 1.39}, "emptiest_Ru_site_before_it_was_emptied": {"neighbours_A": {"Ru": [2.64, 2.64, 2.64, 2.64, 2.64, 2.64, 2.7, 2.7, 2.7, 2.7, 2.7, 2.7]}, "next_atom_beyond_those_A": 3.78, "Voronoi_volume_A3": 13.5}, "nearest_atom_to_that_site_now_A": 2.51, "Ta_to_that_A": 2.51, "over_the_lowest_form_eV": {"r²SCAN": 0.0}}, {"form": "B", "Ta": {"neighbours_A": {"Ru": [2.67, 2.67, 2.68, 2.69, 2.69, 2.71, 2.71, 2.73, 2.73, 2.74, 2.75, 2.75]}, "next_atom_beyond_those_A": 3.75, "Voronoi_volume_A3": 14.1, "from_the_nearest_Ru_site_A": 0.03, "Bader_charge_e": 1.41}, "emptiest_Ru_site_before_it_was_emptied": {"neighbours_A": {"Ru": [2.64, 2.64, 2.64, 2.64, 2.64, 2.64, 2.7, 2.7, 2.7, 2.7, 2.7, 2.7]}, "next_atom_beyond_those_A": 3.78, "Voronoi_volume_A3": 13.5}, "nearest_atom_to_that_site_now_A": 2.56, "Ta_to_that_A": 5.02, "over_the_lowest_form_eV": {"r²SCAN": 0.03}}, {"form": "C", "Ta": {"neighbours_A": {"Ru": [2.64, 2.64, 2.67, 2.68, 2.68, 2.71, 2.72, 2.72, 2.77, 2.79, 2.86]}, "next_atom_beyond_those_A": 3.66, "Voronoi_volume_A3": 15.4, "from_the_nearest_Ru_site_A": 0.12, "Bader_charge_e": 1.38}, "emptiest_Ru_site_before_it_was_emptied": {"neighbours_A": {"Ru": [2.64, 2.64, 2.64, 2.64, 2.64, 2.64, 2.7, 2.7, 2.7, 2.7, 2.7, 2.7]}, "next_atom_beyond_those_A": 3.78, "Voronoi_volume_A3": 13.5}, "nearest_atom_to_that_site_now_A": 2.59, "Ta_to_that_A": 2.59, "over_the_lowest_form_eV": {"r²SCAN": 0.07}}, {"form": "D", "Ta": {"neighbours_A": {"Ru": [2.67, 2.67, 2.67, 2.67, 2.68, 2.68, 2.73, 2.73, 2.74, 2.74, 2.76, 2.76]}, "next_atom_beyond_those_A": 3.77, "Voronoi_volume_A3": 14.0, "from_the_nearest_Ru_site_A": 0.0, "Bader_charge_e": 1.42}, "emptiest_Ru_site_before_it_was_emptied": {"neighbours_A": {"Ru": [2.64, 2.64, 2.64, 2.64, 2.64, 2.64, 2.7, 2.7, 2.7, 2.7, 2.7, 2.7]}, "next_atom_beyond_those_A": 3.78, "Voronoi_volume_A3": 13.5}, "nearest_atom_to_that_site_now_A": 2.61, "Ta_to_that_A": 5.41, "over_the_lowest_form_eV": {"r²SCAN": 0.09}}, {"form": "E", "Ta": {"neighbours_A": {"Ru": [2.67, 2.67, 2.68, 2.68, 2.68, 2.68, 2.73, 2.73, 2.74, 2.74, 2.75, 2.75]}, "next_atom_beyond_those_A": 3.77, "Voronoi_volume_A3": 14.0, "from_the_nearest_Ru_site_A": 0.0, "Bader_charge_e": 1.4}, "emptiest_Ru_site_before_it_was_emptied": {"neighbours_A": {"Ru": [2.64, 2.64, 2.64, 2.64, 2.64, 2.64, 2.7, 2.7, 2.7, 2.7, 2.7, 2.7]}, "next_atom_beyond_those_A": 3.78, "Voronoi_volume_A3": 13.5}, "nearest_atom_to_that_site_now_A": 2.61, "Ta_to_that_A": 4.68, "over_the_lowest_form_eV": {"r²SCAN": 0.14}}], "lowest_form_over_the_lowest_state_of_Ta_here_eV": {"r²SCAN": 2.72, "PBEsol": 2.92, "RPBE": 2.57}, "main_hops": [{"hop": 1, "between_forms": ["C", "C"], "atoms_that_move_A": [["Ta", 2.47]], "Ta_at_the_top": {"neighbours_A": {"Ru": [2.44, 2.48, 2.48, 2.52, 2.89, 2.89, 2.89, 2.89]}, "next_atom_beyond_those_A": 3.5, "Voronoi_volume_A3": 17.3, "Bader_charge_e": 1.38}, "top_over_its_two_ends_eV": {"r²SCAN": [1.54, 1.54]}, "top_over_the_lowest_form_eV": {"r²SCAN": 1.62}}, {"hop": 2, "between_forms": ["one that isn't listed", "C"], "atoms_that_move_A": [["Ru", 2.66]], "Ru_at_the_top": {"neighbours_A": {"Ru": [2.4, 2.45, 2.45, 2.54, 2.8, 2.8, 2.86, 2.86]}, "next_atom_beyond_those_A": 3.42, "Voronoi_volume_A3": 16.8, "Bader_charge_e": 0.07}, "top_over_the_lowest_form_eV": {"r²SCAN": 2.32}}, {"hop": 3, "between_forms": ["E", "C"], "atoms_that_move_A": [["Ru", 2.64]], "Ru_at_the_top": {"neighbours_A": {"Ru": [2.39, 2.44, 2.44, 2.55, 2.81, 2.81, 2.82, 2.82]}, "next_atom_beyond_those_A": 3.47, "Voronoi_volume_A3": 16.8, "Bader_charge_e": 0.07}, "top_over_its_two_ends_eV": {"r²SCAN": [2.24, 2.3]}, "top_over_the_lowest_form_eV": {"r²SCAN": 2.37}}], "lowest_route_in_any_direction": {"hops_in_a_repeat": 6, "repeat_A": 2.7, "highest_hop": 3, "migration_barrier_eV": {"r²SCAN": 2.37, "PBEsol": 2.44, "RPBE": 2.18}}}, {"defect": "Ta as an interstitial, or on a site beside an interstitial Ru atom", "not_calculated": "The learned potential put this defect's forms, and any routes that it found, over 1 eV above another's."}], "at_the_boundary": [{"defect": "Ta on a site", "searched": {"PET-MAD": {"starts": 24, "forms": 8}, "r²SCAN": {"forms": 2}}, "forms": [{"form": "A", "Ta": {"height_A": 0.0, "neighbours_A": {"Ru": [2.73, 2.73, 2.74, 2.74, 2.75, 2.75, 2.75, 2.75, 2.8, 2.8, 2.8, 2.81]}, "next_atom_beyond_those_A": 3.8, "Voronoi_volume_A3": 15.2, "from_the_nearest_Ru_site_A": 0.09, "Bader_charge_e": 1.41}, "over_the_lowest_form_eV": {"r²SCAN": 0.0}}], "lowest_form_over_the_lowest_state_of_Ta_here_eV": {"r²SCAN": 0.0, "PBEsol": 0.0, "RPBE": 0.0}}, {"defect": "Ta in place of Ru, with one Ru vacancy", "searched": {"PET-MAD": {"starts": 174, "forms": 148, "paths": 292}, "r²SCAN": {"forms": 23, "paths": 20, "further_tops_looked_at": 15}}, "forms": [{"form": "A", "Ta": {"height_A": 0.85, "neighbours_A": {"Ru": [2.59, 2.68, 2.68, 2.75, 2.75, 2.76, 2.77, 2.88, 2.88, 2.9]}, "next_atom_beyond_those_A": 3.44, "Voronoi_volume_A3": 17.4, "from_the_nearest_Ru_site_A": 0.42, "Bader_charge_e": 1.4}, "emptiest_Ru_site_before_it_was_emptied": {"height_A": 1.26, "neighbours_A": {"Ru": [2.51, 2.6, 2.6, 2.6, 2.65, 2.65, 2.7, 2.7, 2.7, 2.7, 2.78]}, "next_atom_beyond_those_A": 3.69, "Voronoi_volume_A3": 13.8}, "nearest_atom_to_that_site_now_A": 2.11, "Ta_to_that_A": 2.11, "over_the_lowest_form_eV": {"r²SCAN": 0.0}}, {"form": "B", "Ta": {"height_A": 0.04, "neighbours_A": {"Ru": [2.66, 2.71, 2.71, 2.74, 2.74, 2.77, 2.77, 2.8, 2.81, 2.84, 2.85]}, "next_atom_beyond_those_A": 3.77, "Voronoi_volume_A3": 16.2, "from_the_nearest_Ru_site_A": 0.14, "Bader_charge_e": 1.37}, "emptiest_Ru_site_before_it_was_emptied": {"height_A": 1.26, "neighbours_A": {"Ru": [2.51, 2.6, 2.6, 2.6, 2.65, 2.65, 2.7, 2.7, 2.7, 2.7, 2.78]}, "next_atom_beyond_those_A": 3.69, "Voronoi_volume_A3": 13.8}, "nearest_atom_to_that_site_now_A": 2.42, "Ta_to_that_A": 2.64, "over_the_lowest_form_eV": {"r²SCAN": 0.04}}, {"form": "C", "Ta": {"height_A": 1.22, "neighbours_A": {"Ru": [2.52, 2.61, 2.66, 2.67, 2.67, 2.68, 2.74, 2.75, 2.78, 2.81]}, "next_atom_beyond_those_A": 3.56, "Voronoi_volume_A3": 15.6, "from_the_nearest_Ru_site_A": 0.07, "Bader_charge_e": 1.37}, "emptiest_Ru_site_before_it_was_emptied": {"height_A": 1.26, "neighbours_A": {"Ru": [2.51, 2.6, 2.6, 2.6, 2.65, 2.65, 2.7, 2.7, 2.7, 2.7, 2.78]}, "next_atom_beyond_those_A": 3.69, "Voronoi_volume_A3": 13.8}, "nearest_atom_to_that_site_now_A": 2.39, "Ta_to_that_A": 2.68, "over_the_lowest_form_eV": {"r²SCAN": 0.25}}, {"form": "D", "Ta": {"height_A": 1.21, "neighbours_A": {"Ru": [2.51, 2.63, 2.66, 2.67, 2.68, 2.68, 2.73, 2.73, 2.73, 2.76, 2.79]}, "next_atom_beyond_those_A": 3.58, "Voronoi_volume_A3": 14.3, "from_the_nearest_Ru_site_A": 0.09, "Bader_charge_e": 1.36}, "emptiest_Ru_site_before_it_was_emptied": {"height_A": 1.26, "neighbours_A": {"Ru": [2.51, 2.6, 2.6, 2.6, 2.65, 2.65, 2.7, 2.7, 2.7, 2.7, 2.78]}, "next_atom_beyond_those_A": 3.69, "Voronoi_volume_A3": 13.8}, "nearest_atom_to_that_site_now_A": 2.38, "Ta_to_that_A": 3.68, "over_the_lowest_form_eV": {"r²SCAN": 0.48}}, {"form": "E", "Ta": {"height_A": 2.57, "neighbours_A": {"Ru": [2.63, 2.64, 2.65, 2.66, 2.68, 2.68, 2.73, 2.74, 2.75, 2.76, 2.8, 2.81]}, "next_atom_beyond_those_A": 3.72, "Voronoi_volume_A3": 14.0, "from_the_nearest_Ru_site_A": 0.06, "Bader_charge_e": 1.39}, "emptiest_Ru_site_before_it_was_emptied": {"height_A": 0.0, "neighbours_A": {"Ru": [2.63, 2.63, 2.64, 2.64, 2.64, 2.64, 2.7, 2.7, 2.7, 2.7, 2.7, 2.7]}, "next_atom_beyond_those_A": 3.77, "Voronoi_volume_A3": 13.4}, "nearest_atom_to_that_site_now_A": 2.56, "Ta_to_that_A": 3.72, "over_the_lowest_form_eV": {"r²SCAN": 0.83}}, {"form": "F", "Ta": {"height_A": 1.35, "neighbours_A": {"Ru": [2.64, 2.68, 2.68, 2.68, 2.68, 2.69, 2.7, 2.75, 2.75, 2.8, 2.82]}, "next_atom_beyond_those_A": 3.71, "Voronoi_volume_A3": 15.3, "from_the_nearest_Ru_site_A": 0.06, "Bader_charge_e": 1.39}, "emptiest_Ru_site_before_it_was_emptied": {"height_A": 2.62, "neighbours_A": {"Ru": [2.6, 2.6, 2.62, 2.62, 2.62, 2.63, 2.7, 2.7, 2.72, 2.72, 2.78, 2.78]}, "next_atom_beyond_those_A": 3.76, "Voronoi_volume_A3": 13.5}, "nearest_atom_to_that_site_now_A": 2.48, "Ta_to_that_A": 2.72, "over_the_lowest_form_eV": {"r²SCAN": 1.08}}, {"form": "G", "Ta": {"height_A": 2.55, "neighbours_A": {"Ru": [2.63, 2.63, 2.66, 2.67, 2.67, 2.7, 2.73, 2.74, 2.75, 2.8, 2.82]}, "next_atom_beyond_those_A": 3.65, "Voronoi_volume_A3": 15.3, "from_the_nearest_Ru_site_A": 0.1, "Bader_charge_e": 1.39}, "emptiest_Ru_site_before_it_was_emptied": {"height_A": 1.33, "neighbours_A": {"Ru": [2.6, 2.64, 2.64, 2.65, 2.65, 2.66, 2.7, 2.7, 2.71, 2.71, 2.78, 2.78]}, "next_atom_beyond_those_A": 3.75, "Voronoi_volume_A3": 13.7}, "nearest_atom_to_that_site_now_A": 2.55, "Ta_to_that_A": 2.68, "over_the_lowest_form_eV": {"r²SCAN": 1.36}}], "lowest_form_over_the_lowest_state_of_Ta_here_eV": {"r²SCAN": 1.99, "PBEsol": 2.13, "RPBE": 1.88}, "main_hops": [{"hop": 1, "between_forms": ["C", "C"], "atoms_that_move_A": [["Ta", 2.65]], "Ta_at_the_top": {"height_A": 1.02, "neighbours_A": {"Ru": [2.42, 2.55, 2.62, 2.62, 2.62, 2.82, 2.83, 3.03, 3.03]}, "next_atom_beyond_those_A": 3.47, "Voronoi_volume_A3": 17.0, "Bader_charge_e": 1.38, "moment_muB": 0.01}, "top_over_its_two_ends_eV": {"r²SCAN": [0.53, 0.53]}, "top_over_the_lowest_form_eV": {"r²SCAN": 0.78}}, {"hop": 2, "between_forms": ["D", "C"], "atoms_that_move_A": [["Ru", 2.26]], "Ru_at_the_top": {"height_A": 0.01, "neighbours_A": {"Ru": [2.44, 2.56, 2.6]}, "next_atom_beyond_those_A": 2.91, "Voronoi_volume_A3": 18.2, "Bader_charge_e": 0.05, "moment_muB": 1.02}, "top_over_its_two_ends_eV": {"r²SCAN": [0.99, 1.22]}, "top_over_the_lowest_form_eV": {"r²SCAN": 1.47}}, {"hop": 3, "between_forms": ["G", "F"], "atoms_that_move_A": [["Ta", 2.62]], "Ta_at_the_top": {"height_A": 2.0, "neighbours_A": {"Ru": [2.44, 2.48, 2.5, 2.63, 2.79, 2.82, 2.89, 2.9]}, "next_atom_beyond_those_A": 3.33, "Voronoi_volume_A3": 17.2, "Bader_charge_e": 1.38}, "top_over_its_two_ends_eV": {"r²SCAN": [1.36, 1.63]}, "top_over_the_lowest_form_eV": {"r²SCAN": 2.71}}, {"hop": 4, "between_forms": ["one that isn't listed", "E"], "atoms_that_move_A": [["Ru", 2.65]], "Ru_at_the_top": {"height_A": 0.64, "neighbours_A": {"Ru": [2.31, 2.43, 2.5, 2.6, 2.84, 3.01], "Ta": [2.86]}, "next_atom_beyond_those_A": 3.35, "Voronoi_volume_A3": 17.3, "Bader_charge_e": -0.04}, "top_over_the_lowest_form_eV": {"r²SCAN": 2.99}}, {"hop": 5, "between_forms": ["one that isn't listed", "one that isn't listed"], "atoms_that_move_A": [["Ru", 2.78]], "Ru_at_the_top": {"height_A": 0.61, "neighbours_A": {"Ru": [2.34, 2.57, 2.59, 2.82, 2.89, 2.96], "Ta": [2.41]}, "next_atom_beyond_those_A": 3.3, "Voronoi_volume_A3": 17.4, "Bader_charge_e": -0.17}, "top_over_the_lowest_form_eV": {"r²SCAN": 3.05}}, {"hop": 6, "between_forms": ["G", "E"], "atoms_that_move_A": [["Ru", 2.58]], "Ru_at_the_top": {"height_A": 0.66, "neighbours_A": {"Ru": [2.45, 2.46, 2.47, 2.59]}, "next_atom_beyond_those_A": 2.85, "Voronoi_volume_A3": 17.4, "Bader_charge_e": -0.01, "moment_muB": 0.48}, "top_over_its_two_ends_eV": {"r²SCAN": [1.7, 2.22]}, "top_over_the_lowest_form_eV": {"r²SCAN": 3.05}}], "lowest_route_along_[1-210]": {"hops_in_a_repeat": 5, "repeat_A": {"[1-210]": 2.7, "[30-3-2]": 0.0}, "highest_hop": 2, "migration_barrier_eV": {"r²SCAN": 1.47, "PBEsol": 1.55, "RPBE": 1.36}}, "lowest_route_along_[30-3-2]": {"hops_in_a_repeat": 21, "repeat_A": {"[1-210]": 1.35, "[30-3-2]": 8.22}, "highest_hop": 6, "migration_barrier_eV": {"r²SCAN": 3.05, "PBEsol": 3.23, "RPBE": 2.83}}}, {"defect": "Ta as an interstitial, or on a site beside an interstitial Ru atom", "not_calculated": "The learned potential put this defect's forms, and any routes that it found, over 1 eV above another's."}], "result": {"in the perfect crystal": {"carried_in_r²SCAN_by": "Ta in place of Ru, with one Ru vacancy", "activation_energy_eV": {"r²SCAN": 5.1, "PBEsol": 5.36, "RPBE": 4.74}}, "along [1-210]": {"carried_in_r²SCAN_by": "Ta in place of Ru, with one Ru vacancy", "activation_energy_eV": {"r²SCAN": 3.45, "PBEsol": 3.67, "RPBE": 3.25}}, "along [30-3-2]": {"carried_in_r²SCAN_by": "Ta in place of Ru, with one Ru vacancy", "activation_energy_eV": {"r²SCAN": 5.04, "PBEsol": 5.35, "RPBE": 4.71}}, "segregation_energy_eV_negative_if_bound": {"r²SCAN": -0.58, "PBEsol": -0.61, "RPBE": -0.54}, "easiest_top_over_the_lowest_state_in_the_perfect_crystal_eV": {"r²SCAN": 2.87, "PBEsol": 3.07, "RPBE": 2.71}, "easiest_direction_less_the_perfect_crystal_eV": {"r²SCAN": -1.64, "PBEsol": -1.69, "RPBE": -1.5}, "agreement": "The methods agree on the sign. In r²SCAN, PBEsol and RPBE the activation energy is lower along the boundary. They span 0.19 eV, or 11% of the largest.", "with_the_segregation_energy_counted": {"about": "That difference plus the segregation energy is the change in the activation energy of the flux of Ta, while it's dilute and in equilibrium with the perfect crystal. A strongly bound one soon fills its sites, and then gains less.", "easiest_direction_less_the_perfect_crystal_eV": {"r²SCAN": -2.22, "PBEsol": -2.29, "RPBE": -2.04}, "agreement": "The methods agree on the sign. In r²SCAN, PBEsol and RPBE that flux has a lower activation energy along the boundary. They span 0.25 eV, or 11% of the largest."}, "log10_rates": {"about": "The common logarithm of (kT/h) exp(−E/kT), per second, with that activation energy as E. The prefactor is assumed, and entropies and correlation are left out, so it may be off by a few powers of ten.", "at_100_C": {"easiest direction": {"r²SCAN": -33.7, "PBEsol": -36.7, "RPBE": -31.0, "spread": 5.7}, "perfect crystal": {"r²SCAN": -56.0, "PBEsol": -59.5, "RPBE": -51.1, "spread": 8.4}}, "at_400_C": {"easiest direction": {"r²SCAN": -12.7, "PBEsol": -14.3, "RPBE": -11.2, "spread": 3.1}, "perfect crystal": {"r²SCAN": -25.0, "PBEsol": -27.0, "RPBE": -22.3, "spread": 4.7}}}}, "structures": {"of": "Ta in place of Ru, with one Ru vacancy, at the boundary, relaxed in r²SCAN", "cell_A": [[8.1123, 0.0, 0.0], [4.0562, 8.2173, 0.0], [0.0, 0.0, 26.9493]], "boundary_at_z_A": 13.47, "symbols": "Ru Ru Ru Ru Ru Ru Ru Ru Ru Ru Ru Ru Ru Ru Ru Ru Ru Ru Ru Ru Ru Ru Ru Ru Ru Ru Ru Ru Ru Ru Ru Ru Ru Ru Ru Ru Ru Ru Ru Ru Ru Ru Ru Ru Ru Ru Ru Ru Ru Ru Ru Ru Ru Ru Ru Ru Ru Ru Ru Ru Ru Ru Ru Ru Ru Ru Ru Ru Ru Ru Ru Ru Ru Ru Ru Ru Ru Ru Ru Ru Ru Ru Ru Ru Ru Ru Ru Ru Ru Ru Ru Ru Ru Ru Ru Ru Ru Ru Ru Ru Ru Ru Ru Ru Ru Ru Ru Ru Ru Ru Ru Ru Ru Ru Ru Ru Ru Ru Ru Ru Ru Ru Ru Ru Ru Ru Ru Ru Ru Ru Ta", "lowest_form_A": [[2.03, 3.55, 0.0], [-0.68, 7.32, 0.0], [2.03, 1.07, 1.26], [0.68, 5.48, 1.33], [0.68, 5.48, 25.62], [2.03, 1.07, 25.69], [4.73, 3.55, 0.0], [2.03, 7.32, 0.0], [4.73, 1.07, 1.26], [3.38, 5.48, 1.33], [3.38, 5.48, 25.62], [4.73, 1.07, 25.69], [7.44, 3.55, 0.0], [4.73, 7.32, 0.0], [7.44, 1.07, 1.26], [6.08, 5.48, 1.33], [6.08, 5.48, 25.62], [7.44, 1.07, 25.69], [0.68, 3.08, 2.33], [-0.68, 7.54, 2.62], [-0.68, 5.09, 3.58], [2.03, 1.34, 3.85], [0.68, 7.1, 4.83], [0.68, 3.33, 5.0], [0.68, 0.88, 6.05], [-0.68, 5.32, 6.24], [2.03, 2.89, 7.25], [0.67, 7.32, 7.46], [0.67, 4.88, 8.49], [0.69, 1.11, 8.66], [-0.68, 6.88, 9.73], [2.03, 3.11, 9.9], [2.04, 0.66, 10.88], [0.69, 5.12, 11.16], [0.68, 2.7, 12.14], [-0.68, 4.58, 13.46], [2.02, 0.94, 13.51], [0.67, 2.74, 14.83], [0.67, 5.16, 15.78], [2.05, 0.67, 16.09], [2.02, 3.15, 17.04], [-0.68, 6.93, 17.23], [0.68, 1.13, 18.28], [0.67, 4.9, 18.46], [0.67, 7.34, 19.49], [2.03, 2.91, 19.69], [-0.68, 5.33, 20.71], [0.68, 0.89, 20.9], [0.68, 3.35, 21.95], [0.68, 7.11, 22.12], [2.03, 1.35, 23.1], [-0.68, 5.1, 23.37], [-0.68, 7.54, 24.32], [0.68, 3.08, 24.62], [3.38, 3.08, 2.33], [2.03, 7.54, 2.62], [2.03, 5.1, 3.58], [4.73, 1.34, 3.85], [3.38, 7.1, 4.83], [3.38, 3.33, 5.02], [3.38, 0.89, 6.05], [2.03, 5.33, 6.24], [4.73, 2.89, 7.25], [3.38, 7.32, 7.46], [3.38, 4.87, 8.49], [3.38, 1.1, 8.7], [2.02, 6.87, 9.65], [4.73, 3.11, 9.9], [4.72, 0.66, 10.88], [3.38, 5.12, 11.17], [3.38, 2.7, 12.15], [2.04, 7.14, 12.22], [2.0, 4.68, 13.48], [4.74, 0.94, 13.51], [2.05, 7.15, 14.72], [3.38, 2.74, 14.8], [3.38, 5.14, 15.79], [4.72, 0.67, 16.09], [4.74, 3.15, 17.04], [2.02, 6.89, 17.3], [3.38, 1.13, 18.28], [3.38, 4.89, 18.46], [3.38, 7.33, 19.49], [4.74, 2.91, 19.69], [2.03, 5.34, 20.71], [3.38, 0.9, 20.9], [3.38, 3.34, 21.93], [3.38, 7.11, 22.12], [4.73, 1.35, 23.1], [2.03, 5.1, 23.37], [2.03, 7.54, 24.33], [3.38, 3.08, 24.62], [6.08, 3.08, 2.33], [4.73, 7.54, 2.62], [4.73, 5.1, 3.58], [7.44, 1.34, 3.85], [6.08, 7.1, 4.83], [6.08, 3.33, 5.0], [6.08, 0.88, 6.05], [4.73, 5.33, 6.24], [7.44, 2.88, 7.25], [6.09, 7.32, 7.46], [6.09, 4.88, 8.49], [6.08, 1.11, 8.66], [4.74, 6.87, 9.65], [7.44, 3.12, 9.91], [7.44, 0.68, 10.86], [6.07, 5.12, 11.15], [6.08, 2.7, 12.14], [4.72, 7.14, 12.22], [4.75, 4.68, 13.48], [7.44, 0.9, 13.48], [4.72, 7.15, 14.72], [6.09, 2.74, 14.83], [6.09, 5.16, 15.78], [7.44, 0.69, 16.09], [7.44, 3.13, 17.04], [4.74, 6.89, 17.3], [6.08, 1.13, 18.28], [6.09, 4.9, 18.46], [6.1, 7.34, 19.49], [7.44, 2.9, 19.7], [4.73, 5.34, 20.71], [6.08, 0.89, 20.9], [6.08, 3.35, 21.94], [6.08, 7.11, 22.12], [7.44, 1.34, 23.1], [4.73, 5.1, 23.37], [4.73, 7.54, 24.33], [6.08, 3.08, 24.62], [-0.67, 7.02, 12.62]], "top_of_the_easiest_route_A": [[2.03, 3.55, 0.0], [-0.68, 7.32, 0.0], [2.03, 1.07, 1.26], [0.68, 5.48, 1.33], [0.68, 5.48, 25.62], [2.03, 1.07, 25.69], [4.73, 3.55, 0.0], [2.03, 7.32, 0.0], [4.73, 1.07, 1.26], [3.38, 5.48, 1.33], [3.38, 5.48, 25.62], [4.73, 1.07, 25.69], [7.44, 3.55, 0.0], [4.73, 7.32, 0.0], [7.44, 1.07, 1.26], [6.08, 5.48, 1.33], [6.08, 5.48, 25.62], [7.44, 1.07, 25.69], [0.67, 3.08, 2.33], [-0.68, 7.54, 2.62], [-0.68, 5.1, 3.58], [2.03, 1.34, 3.85], [0.67, 7.1, 4.82], [0.67, 3.34, 5.01], [0.67, 0.88, 6.06], [-0.68, 5.34, 6.23], [2.02, 2.89, 7.25], [0.69, 7.33, 7.46], [0.68, 4.89, 8.49], [0.66, 1.12, 8.66], [-0.67, 6.88, 9.65], [2.02, 3.12, 9.88], [1.99, 0.69, 10.87], [0.72, 5.13, 11.19], [0.67, 2.7, 12.15], [-0.66, 4.64, 13.52], [2.01, 0.93, 13.5], [-0.65, 7.12, 14.76], [0.68, 2.7, 14.82], [0.7, 5.14, 15.77], [2.03, 0.67, 16.09], [2.04, 3.12, 17.06], [-0.66, 6.88, 17.32], [0.68, 1.12, 18.28], [0.68, 4.88, 18.46], [0.69, 7.33, 19.49], [2.03, 2.89, 19.7], [-0.67, 5.33, 20.72], [0.68, 0.89, 20.9], [0.68, 3.34, 21.94], [0.68, 7.1, 22.12], [2.03, 1.34, 23.1], [-0.68, 5.1, 23.38], [-0.68, 7.54, 24.33], [0.68, 3.08, 24.62], [3.38, 3.08, 2.33], [2.03, 7.54, 2.62], [2.03, 5.1, 3.58], [4.73, 1.34, 3.85], [3.38, 7.1, 4.83], [3.38, 3.33, 5.01], [3.38, 0.89, 6.06], [2.02, 5.33, 6.24], [4.72, 2.9, 7.26], [3.37, 7.33, 7.47], [3.37, 4.88, 8.49], [3.38, 1.12, 8.7], [2.02, 6.92, 9.71], [4.71, 3.14, 9.9], [4.77, 0.68, 10.88], [3.37, 5.13, 11.18], [3.38, 2.69, 12.14], [1.96, 6.96, 13.48], [2.03, 4.52, 13.48], [4.74, 0.96, 13.5], [3.38, 2.72, 14.82], [3.37, 5.15, 15.76], [4.77, 0.67, 16.09], [4.72, 3.14, 17.05], [2.04, 6.92, 17.24], [3.39, 1.12, 18.28], [3.38, 4.89, 18.46], [3.38, 7.33, 19.48], [4.74, 2.9, 19.69], [2.03, 5.33, 20.71], [3.38, 0.88, 20.9], [3.38, 3.34, 21.94], [3.38, 7.1, 22.12], [4.74, 1.34, 23.1], [2.03, 5.1, 23.37], [2.03, 7.54, 24.33], [3.38, 3.08, 24.62], [6.08, 3.08, 2.33], [4.73, 7.54, 2.62], [4.73, 5.1, 3.58], [7.43, 1.34, 3.84], [6.08, 7.1, 4.83], [6.08, 3.33, 5.02], [6.08, 0.89, 6.05], [4.72, 5.34, 6.24], [7.43, 2.91, 7.25], [6.07, 7.33, 7.45], [6.08, 4.89, 8.49], [6.08, 1.12, 8.66], [4.72, 6.88, 9.66], [7.44, 3.15, 9.91], [7.4, 0.68, 10.85], [6.05, 5.11, 11.15], [6.08, 2.72, 12.15], [4.61, 7.12, 12.22], [4.72, 4.67, 13.48], [7.44, 0.92, 13.48], [4.78, 7.12, 14.7], [6.08, 2.72, 14.82], [6.09, 5.12, 15.8], [7.43, 0.64, 16.08], [7.46, 3.13, 17.04], [4.73, 6.88, 17.3], [6.09, 1.12, 18.27], [6.09, 4.88, 18.46], [6.09, 7.32, 19.49], [7.44, 2.9, 19.7], [4.73, 5.33, 20.71], [6.09, 0.89, 20.9], [6.09, 3.33, 21.93], [6.09, 7.1, 22.12], [7.44, 1.34, 23.1], [4.73, 5.1, 23.37], [4.73, 7.54, 24.33], [6.08, 3.08, 24.63], [-0.71, 7.1, 12.25]]}, "run_times": ["search for forms and paths on the learned potential PET-MAD, 19 runs (95 to 132 atoms): 1 to 4,770 s each on 8 vCPUs (AMD EPYC, Intel Xeon).", "search for forms and paths on the learned potential PET-MAD, 2 runs (131 to 133 atoms): 702 to 10,330 s each on 16 vCPUs (AMD EPYC, Intel Xeon).", "force constants on the learned potential PET-MAD, from which DFT's optimiser starts, 14 runs (131 to 132 atoms): 34 to 219 s each on 8 vCPUs (AMD EPYC, Intel Xeon).", "r²SCAN relaxations of forms, paths and saddles in the DFT code, 19 runs (131 to 132 atoms): 12 to 87 s each on one H100.", "r²SCAN single point, with a search for lower electronic states, in the DFT code, 14 runs (131 to 132 atoms): 45 to 75 s each on one H100.", "PBEsol stresses of the perfect crystal, for its lattice, in the DFT code (2 atoms): 13 s on 16 vCPUs (AMD EPYC).", "PBEsol single point, with a search for lower electronic states, in the DFT code, 6 runs (131 to 132 atoms): 22 to 27 s each on one H100.", "RPBE stresses of the perfect crystal, for its lattice, in the DFT code (2 atoms): 13 s on 16 vCPUs (AMD EPYC).", "RPBE single point, with a search for lower electronic states, in the DFT code, 6 runs (131 to 132 atoms): 23 to 36 s each on one H100.", "r²SCAN single point, with a search for lower electronic states, in the DFT code (132 atoms): 51 s on one H200.", "PBEsol single point, with a search for lower electronic states, in the DFT code (132 atoms): 24 s on one H200.", "RPBE single point, with a search for lower electronic states, in the DFT code (132 atoms): 26 s on one H200.", "r²SCAN relaxations of forms, paths and saddles in the DFT code, 8 runs (95 to 96 atoms): 179 to 795 s each on 8 vCPUs (AMD EPYC).", "r²SCAN single point, with a search for lower electronic states, in the DFT code, 10 runs (95 to 96 atoms): 510 to 956 s each on 8 vCPUs (AMD EPYC).", "PBEsol single point, with a search for lower electronic states, in the DFT code, 6 runs (95 to 96 atoms): 238 to 332 s each on 8 vCPUs (AMD EPYC).", "RPBE single point, with a search for lower electronic states, in the DFT code, 6 runs (95 to 96 atoms): 251 to 318 s each on 8 vCPUs (AMD EPYC)."]}